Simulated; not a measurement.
{"material": "Fm-3m Xe(100) on P4/nmm AgLaOS(102)", "family": "junctions of semiconductors and insulators", "design": {"substrate": "AgLaOS", "film": "Xe", "fit": 1}, "method": "One abrupt interface between two stoichiometric slabs in vacuum, at 0 K, with the film strained to the substrate. Indices are on the axes of each space group's standard setting. Each crystal was relaxed beforehand in r²SCAN+rVV10 in VASP. The learned potential PET-MAD ranked its faces and endings, and with D3 chose the arrangement, and but for magnetic metals and some other magnets set the film's thinning and inner displacements and each slab's far face, which DFT holds as they are. r²SCAN+rVV10 in our DFT code (PAW, 480 eV, dipole correction) relaxed up to 6 Å on each side of the interface, and the same atoms of each slab alone, for up to three pairs of endings. The values are those of the pair with the highest work of separation less the cost of its two cuts, which is the potential's less what the bare slabs gain in DFT. Band edges are those of the unstrained bulk crystals in HSE06, plus any spin–orbit shift from r²SCAN in VASP, lined up by the atoms' potentials in each slab's middle, and followed to the interface along any field there.", "check_against_measurements": {"summary": "The valence offsets were compared with published measurements on 103 pairs, whatever face was measured, and the conduction offsets on 40, many of them derived from measured gaps. They were 0.91 and 0.93 eV off (root mean square). Half of the valence offsets were within 0.38 eV, but 19 missed by over 1 eV, and the worst by 3.9 eV. Sorted afterwards, those with a face that is said to be made neutral by a partly filled plane, or with a warning of a field, did no better than predicting no change, and those with a gap of over 6 eV were about 1.2 eV off. The work and the dipole are unchecked. About a fifth of the library was added after this comparison: most of its magnets, ordered alloys and semimetals, every crystal of over 24 atoms, and those with Pr, Nd or a noble gas.", "properties": {"valence offset": {"bar": "missed, with a mean error in a change of 0.92 eV, against a bar of 0.35 and 1.76 for predicting no change", "least_change_taken_as_resolved": "0.95 eV"}, "conduction offset": {"bar": "missed, with a mean error in a change of 0.70 eV, against a bar of 0.35 and 1.42 for predicting no change", "least_change_taken_as_resolved": "0.95 eV"}}}, "known_limit": "Our DFT code often warns that a k-mesh, which is shifted off Γ, lacks the crystal's symmetry. For 107 bulk crystals with that warning, the HSE06 gaps were within 0.1 eV of VASP's. Its effect on the slabs is untested.", "warnings": ["Nothing tests how far the two crystals would react in time, or whether this interface could be grown. Other faces, endings or oxygen contents can give very different values."], "caution": "Some of these results are doubtful; see the notes after them.", "substrate": {"formula": "AgLaOS", "space_group": "P4/nmm", "lattice_lengths_A": [4.052, 4.052, 9.009], "face": "(102)", "cells_in_the_ending": 1, "outer_planes_before_relaxing": "AgO, S at 0.3 Å, La₂ at 0.8 Å, S at 1.2 Å", "on_the_relaxed_bare_face": "each element's outermost atom lies at a depth of 0.0 Å for O, 0.0 Å for Ag, 0.1 Å for S and 0.7 Å for La", "hse06_gap_eV": 2.39, "r2scan_rvv10_gap_without_spin_orbit_coupling_eV": 1.77, "spin_orbit_coupling_included": true, "bare_ionisation_energy_eV": 5.15, "bare_electron_affinity_eV": 2.75}, "film": {"formula": "Xe", "space_group": "Fm-3m", "lattice_lengths_A": [6.121, 6.121, 6.121], "face": "(100)", "cells_in_the_ending": 1, "outer_planes_before_relaxing": "Xe, Xe at 3.1 Å", "note": "The lattice lengths are the unstrained crystal's, and the bare levels the strained film's.", "hse06_gap_eV": 6.97, "r2scan_rvv10_gap_without_spin_orbit_coupling_eV": 6.83, "spin_orbit_coupling_included": true, "bare_ionisation_energy_eV": 7.96, "bare_electron_affinity_eV": 0.99}, "fit": "8 cells of Xe(100) on 3 of AgLaOS(102), with [010] along [20-1], in 147.3 Å² and 192 atoms; the film is strained by −0.7% and −1.0% in the plane and +1.7% along its normal", "values": {"valence_offset_eV": -3.15, "conduction_offset_eV": 1.43, "work_of_separation_J_per_m2": 0.2, "shortest_distance_across_A": 3.48, "interface_dipole_eV": -0.34, "alignment": "straddling (type I), with the lower conduction edge in AgLaOS and the higher valence edge in AgLaOS"}, "standard_errors": {}, "definitions": {"valence_offset_eV": "The film's valence edge less the substrate's.", "conduction_offset_eV": "The film's conduction edge less the substrate's.", "work_of_separation_J_per_m2": "The energy to part the interface into two relaxed slabs, with the film still strained.", "shortest_distance_across_A": "The shortest distance between an atom of the substrate and one of the film.", "interface_dipole_eV": "How far joining raises the film's levels against the substrate's, from where a common vacuum level puts them."}, "search": ["the learned potential PET-MAD, with D3's dispersion, relaxed 32 placings, and has a work of separation of 0.13 J/m² for this one", "AgLaOS ends, before relaxing and in one cell of its face, in AgO, S at 0.3 Å, La₂ at 0.8 Å, S at 1.2 Å"], "other_endings": [], "bonding": "shortest distance across 3.48 Å (Xe–O, the film's atom first); contacts within 1.17 times their covalent radii and 0.7 Å of both atoms' shortest: Xe–La 2.0 per nm² at 3.93–3.95 Å", "structure": {"cell_A": [[0.0, 12.118, 0.0], [-12.156, 0.0, 0.0], [0.0, 0.0, 50.4]], "symbols": "Ag O S La La S Ag O Ag O S La La S Ag O Ag O S La La S Ag O Ag O S La La S Ag O Ag O S La La S Ag O Ag O S La La S Ag O Ag O S La La S Ag O Ag O S La La S Ag O Ag O S La La S Ag O Ag O S La La S Ag O Ag O S La La S Ag O Ag O S La La S Ag O Ag O S La La S Ag O Ag O S La La S Ag O Ag O S La La S Ag O Ag O S La La S Ag O Ag O S La La S Ag O Ag O S La La S Ag O Xe Xe Xe Xe Xe Xe Xe Xe Xe Xe Xe Xe Xe Xe Xe Xe Xe Xe Xe Xe Xe Xe Xe Xe Xe Xe Xe Xe Xe Xe Xe Xe Xe Xe Xe Xe Xe Xe Xe Xe Xe Xe Xe Xe Xe Xe Xe Xe", "substrate_atoms": 144, "positions_from_the_learned_potential_A": [[-8.1, 10.71, 7.82], [-8.1, 4.63, 7.52], [-8.1, 1.23, 7.78], [-8.1, 6.86, 8.25], [-6.08, 3.72, 8.25], [-6.08, 9.27, 8.38], [-6.08, 0.14, 8.97], [-6.08, 5.94, 9.0], [-8.1, 1.32, 10.48], [-8.1, 7.31, 10.51], [-8.1, 3.93, 10.82], [-8.11, 9.61, 11.15], [-6.08, 6.4, 11.36], [-6.08, 12.06, 11.63], [-6.08, 2.6, 11.99], [-6.08, 8.68, 11.96], [-8.1, 3.99, 13.47], [-8.1, 10.05, 13.47], [-8.1, 6.64, 13.82], [-8.1, 0.2, 14.16], [-6.08, 9.13, 14.3], [-6.08, 2.7, 14.64], [-6.08, 5.34, 14.98], [-6.08, 11.4, 14.98], [-8.1, 6.7, 16.49], [-8.1, 0.64, 16.49], [-8.1, 9.35, 16.83], [-8.1, 2.91, 17.17], [-6.08, 11.84, 17.31], [-6.08, 5.41, 17.65], [-6.08, 8.05, 17.99], [-6.08, 1.99, 17.99], [-8.1, 9.37, 19.49], [-8.1, 3.34, 19.5], [-8.11, 12.07, 19.78], [-8.1, 5.61, 20.13], [-6.08, 2.41, 20.31], [-6.1, 8.07, 20.69], [-6.59, 10.91, 21.36], [-6.08, 4.69, 20.98], [-8.1, 11.86, 23.7], [-8.1, 5.98, 22.51], [-8.11, 2.53, 23.03], [-8.1, 8.19, 23.24], [-6.06, 5.1, 23.24], [-5.94, 10.69, 23.79], [-5.88, 1.29, 23.63], [-6.07, 7.31, 23.96], [-4.05, 10.71, 7.82], [-4.05, 4.63, 7.52], [-4.05, 1.23, 7.78], [-4.05, 6.86, 8.25], [-2.03, 3.72, 8.25], [-2.02, 9.27, 8.38], [-2.02, 0.14, 8.97], [-2.03, 5.94, 9.0], [-4.05, 1.32, 10.48], [-4.05, 7.31, 10.51], [-4.05, 3.93, 10.82], [-4.05, 9.61, 11.15], [-2.03, 6.4, 11.36], [-2.02, 12.06, 11.63], [-2.03, 2.6, 11.99], [-2.03, 8.68, 11.96], [-4.05, 3.99, 13.47], [-4.05, 10.05, 13.47], [-4.05, 6.64, 13.82], [-4.05, 0.2, 14.16], [-2.03, 9.13, 14.3], [-2.03, 2.7, 14.64], [-2.03, 5.34, 14.98], [-2.03, 11.4, 14.98], [-4.05, 6.7, 16.49], [-4.05, 0.64, 16.49], [-4.05, 9.35, 16.83], [-4.05, 2.91, 17.17], [-2.03, 11.84, 17.31], [-2.03, 5.41, 17.65], [-2.03, 8.05, 17.99], [-2.03, 1.99, 17.99], [-4.39, 9.6, 19.61], [-4.06, 3.34, 19.5], [-4.04, 12.11, 19.8], [-4.05, 5.62, 20.11], [-2.02, 2.41, 20.31], [-2.03, 8.03, 20.6], [-2.03, 10.55, 20.77], [-2.03, 4.71, 20.96], [-4.06, 11.7, 22.3], [-4.05, 6.01, 22.48], [-3.98, 2.73, 23.07], [-4.03, 8.23, 23.17], [-2.03, 5.11, 23.22], [-2.03, 10.69, 23.58], [-2.04, 1.13, 23.59], [-2.02, 7.34, 23.93], [-12.15, 10.71, 7.82], [-12.15, 4.63, 7.52], [-12.15, 1.23, 7.78], [-0.0, 6.86, 8.25], [-10.13, 3.72, 8.25], [-10.13, 9.27, 8.38], [-10.13, 0.14, 8.97], [-10.13, 5.94, 9.0], [-0.0, 1.32, 10.48], [-12.16, 7.31, 10.51], [-12.15, 3.93, 10.82], [-0.0, 9.61, 11.15], [-10.13, 6.4, 11.36], [-10.13, 12.06, 11.63], [-10.13, 2.6, 11.99], [-10.13, 8.68, 11.96], [0.0, 3.99, 13.47], [0.0, 10.05, 13.47], [0.0, 6.64, 13.82], [0.0, 0.2, 14.16], [-10.13, 9.13, 14.3], [-10.13, 2.7, 14.64], [-10.13, 5.34, 14.98], [-10.13, 11.4, 14.98], [0.0, 6.7, 16.49], [0.0, 0.64, 16.49], [0.0, 9.35, 16.83], [0.0, 2.91, 17.17], [-10.13, 11.84, 17.31], [-10.13, 5.41, 17.65], [-10.13, 8.05, 17.99], [-10.13, 1.99, 17.99], [-11.83, 9.59, 19.62], [-12.15, 3.35, 19.49], [-0.0, 12.1, 19.8], [-0.0, 5.62, 20.11], [-10.13, 2.41, 20.31], [-10.1, 8.07, 20.68], [-9.64, 10.9, 21.36], [-10.12, 4.69, 20.97], [-0.0, 11.7, 22.3], [-12.15, 6.01, 22.48], [-0.06, 2.7, 22.99], [-0.01, 8.24, 23.18], [-10.14, 5.09, 23.23], [-10.26, 10.67, 23.79], [-10.33, 1.28, 23.59], [-10.13, 7.31, 23.95], [-6.98, 0.05, 42.88], [-10.02, 0.04, 39.66], [-6.97, 0.05, 36.46], [-10.01, 0.05, 33.35], [-6.95, 0.08, 30.17], [-10.01, 0.33, 27.25], [-6.98, 6.11, 42.88], [-10.02, 6.1, 39.66], [-6.97, 6.11, 36.46], [-10.01, 6.11, 33.35], [-6.95, 6.07, 30.17], [-10.02, 5.85, 27.2], [-3.94, 9.14, 42.88], [-6.98, 9.13, 39.66], [-3.93, 9.14, 36.46], [-6.97, 9.14, 33.35], [-3.95, 9.11, 30.1], [-7.18, 9.12, 27.15], [-0.9, 0.05, 42.88], [-3.94, 0.04, 39.66], [-0.89, 0.05, 36.46], [-3.93, 0.05, 33.35], [-0.94, 0.07, 30.17], [-3.94, 12.11, 26.99], [-3.94, 3.08, 42.88], [-6.98, 3.07, 39.66], [-3.93, 3.08, 36.46], [-6.97, 3.08, 33.35], [-3.95, 3.1, 30.13], [-6.83, 3.13, 26.9], [-0.9, 6.11, 42.88], [-3.94, 6.1, 39.66], [-0.89, 6.11, 36.46], [-3.93, 6.11, 33.35], [-0.94, 6.08, 30.15], [-3.97, 6.21, 26.84], [-10.02, 9.14, 42.88], [-0.9, 9.13, 39.66], [-10.01, 9.14, 36.46], [-0.89, 9.14, 33.35], [-10.03, 9.13, 30.22], [-0.75, 9.13, 27.09], [-10.02, 3.08, 42.88], [-0.9, 3.07, 39.66], [-10.01, 3.08, 36.46], [-0.89, 3.08, 33.35], [-10.02, 3.1, 30.32], [-1.08, 3.12, 26.93]], "relaxed_positions_A": [[-8.1, 10.71, 7.82], [-8.1, 4.63, 7.52], [-8.1, 1.23, 7.78], [-8.1, 6.86, 8.25], [-6.08, 3.72, 8.25], [-6.08, 9.27, 8.38], [-6.08, 0.14, 8.97], [-6.08, 5.94, 9.0], [-8.1, 1.32, 10.48], [-8.1, 7.31, 10.51], [-8.1, 3.93, 10.82], [-8.11, 9.61, 11.15], [-6.08, 6.4, 11.36], [-6.08, 12.06, 11.63], [-6.08, 2.6, 11.99], [-6.08, 8.68, 11.96], [-8.1, 3.99, 13.47], [-8.1, 10.05, 13.47], [-8.1, 6.64, 13.82], [-8.1, 0.2, 14.16], [-6.08, 9.13, 14.3], [-6.08, 2.7, 14.64], [-6.08, 5.34, 14.98], [-6.08, 11.4, 14.98], [-8.1, 6.7, 16.49], [-8.1, 0.64, 16.49], [-8.1, 9.35, 16.83], [-8.1, 2.91, 17.17], [-6.08, 11.84, 17.31], [-6.08, 5.41, 17.65], [-6.08, 8.05, 17.99], [-6.08, 1.99, 17.99], [-8.1, 9.37, 19.51], [-8.1, 3.34, 19.5], [-8.1, 12.05, 19.77], [-8.1, 5.61, 20.14], [-6.08, 2.4, 20.32], [-6.1, 8.07, 20.7], [-6.56, 10.91, 21.36], [-6.08, 4.69, 20.99], [-8.11, 11.8, 23.69], [-8.1, 5.99, 22.53], [-8.11, 2.57, 23.05], [-8.11, 8.19, 23.3], [-6.06, 5.08, 23.26], [-5.91, 10.69, 23.79], [-5.93, 1.3, 23.64], [-6.08, 7.3, 24.0], [-4.05, 10.71, 7.82], [-4.05, 4.63, 7.52], [-4.05, 1.23, 7.78], [-4.05, 6.86, 8.25], [-2.03, 3.72, 8.25], [-2.02, 9.27, 8.38], [-2.02, 0.14, 8.97], [-2.03, 5.94, 9.0], [-4.05, 1.32, 10.48], [-4.05, 7.31, 10.51], [-4.05, 3.93, 10.82], [-4.05, 9.61, 11.15], [-2.03, 6.4, 11.36], [-2.02, 12.06, 11.63], [-2.03, 2.6, 11.99], [-2.03, 8.68, 11.96], [-4.05, 3.99, 13.47], [-4.05, 10.05, 13.47], [-4.05, 6.64, 13.82], [-4.05, 0.2, 14.16], [-2.03, 9.13, 14.3], [-2.03, 2.7, 14.64], [-2.03, 5.34, 14.98], [-2.03, 11.4, 14.98], [-4.05, 6.7, 16.49], [-4.05, 0.64, 16.49], [-4.05, 9.35, 16.83], [-4.05, 2.91, 17.17], [-2.03, 11.84, 17.31], [-2.03, 5.41, 17.65], [-2.03, 8.05, 17.99], [-2.03, 1.99, 17.99], [-4.35, 9.57, 19.63], [-4.06, 3.34, 19.51], [-4.04, 12.1, 19.81], [-4.05, 5.62, 20.13], [-2.02, 2.4, 20.32], [-2.03, 8.04, 20.62], [-2.02, 10.56, 20.83], [-2.03, 4.71, 20.97], [-4.06, 11.75, 22.32], [-4.06, 6.02, 22.51], [-3.99, 2.72, 23.1], [-4.04, 8.23, 23.22], [-2.03, 5.1, 23.24], [-2.03, 10.71, 23.58], [-2.03, 1.14, 23.61], [-2.02, 7.33, 23.97], [-12.15, 10.71, 7.82], [-12.15, 4.63, 7.52], [-12.15, 1.23, 7.78], [-0.0, 6.86, 8.25], [-10.13, 3.72, 8.25], [-10.13, 9.27, 8.38], [-10.13, 0.14, 8.97], [-10.13, 5.94, 9.0], [-0.0, 1.32, 10.48], [-12.16, 7.31, 10.51], [-12.15, 3.93, 10.82], [-0.0, 9.61, 11.15], [-10.13, 6.4, 11.36], [-10.13, 12.06, 11.63], [-10.13, 2.6, 11.99], [-10.13, 8.68, 11.96], [0.0, 3.99, 13.47], [0.0, 10.05, 13.47], [0.0, 6.64, 13.82], [0.0, 0.2, 14.16], [-10.13, 9.13, 14.3], [-10.13, 2.7, 14.64], [-10.13, 5.34, 14.98], [-10.13, 11.4, 14.98], [0.0, 6.7, 16.49], [0.0, 0.64, 16.49], [0.0, 9.35, 16.83], [0.0, 2.91, 17.17], [-10.13, 11.84, 17.31], [-10.13, 5.41, 17.65], [-10.13, 8.05, 17.99], [-10.13, 1.99, 17.99], [-11.86, 9.56, 19.63], [-12.15, 3.35, 19.5], [-0.01, 12.09, 19.81], [-0.0, 5.62, 20.13], [-10.13, 2.4, 20.32], [-10.11, 8.06, 20.69], [-9.65, 10.9, 21.36], [-10.12, 4.69, 20.98], [0.01, 11.76, 22.33], [-12.15, 6.01, 22.5], [-0.05, 2.69, 23.0], [-0.01, 8.24, 23.22], [-10.14, 5.08, 23.24], [-10.28, 10.66, 23.78], [-10.28, 1.3, 23.64], [-10.13, 7.3, 23.99], [-6.99, 0.05, 42.79], [-10.03, 0.04, 39.57], [-6.98, 0.05, 36.37], [-10.02, 0.05, 33.26], [-6.94, 0.05, 30.11], [-10.0, 0.39, 27.15], [-6.99, 6.11, 42.79], [-10.03, 6.1, 39.57], [-6.98, 6.11, 36.37], [-10.02, 6.11, 33.26], [-6.95, 6.08, 30.13], [-9.99, 5.8, 27.13], [-3.95, 9.14, 42.79], [-6.99, 9.13, 39.57], [-3.94, 9.14, 36.37], [-6.98, 9.14, 33.26], [-3.96, 9.11, 30.07], [-7.27, 9.1, 27.04], [-0.91, 0.05, 42.79], [-3.95, 0.04, 39.57], [-0.9, 0.05, 36.37], [-3.94, 0.05, 33.26], [-0.93, 0.06, 30.14], [-3.92, 12.1, 26.94], [-3.95, 3.08, 42.79], [-6.99, 3.07, 39.57], [-3.94, 3.08, 36.37], [-6.98, 3.08, 33.26], [-3.93, 3.08, 30.12], [-6.76, 3.09, 26.84], [-0.91, 6.11, 42.79], [-3.95, 6.1, 39.57], [-0.9, 6.11, 36.37], [-3.94, 6.11, 33.26], [-0.94, 6.09, 30.12], [-3.99, 6.22, 26.85], [-10.03, 9.14, 42.79], [-0.91, 9.13, 39.57], [-10.02, 9.14, 36.37], [-0.9, 9.14, 33.26], [-10.04, 9.14, 30.21], [-0.64, 9.1, 27.0], [-10.03, 3.08, 42.79], [-0.91, 3.07, 39.57], [-10.02, 3.08, 36.37], [-0.9, 3.08, 33.26], [-10.02, 3.08, 30.28], [-1.09, 3.14, 26.87]], "largest_force_eV_per_A": 0.042}, "notes_on_the_results": {"warnings": ["The joined cell has rearranged, moving an atom of Ag in AgLaOS by 1.2 Å, and another search could end elsewhere.", "Alone, the slab of AgLaOS has rearranged, moving an atom of Ag by 1.6 Å, much as in the joined cell. Its bare levels are that slab's, and the work is measured against it."]}, "run_times": ["structure search with the learned potential PET-MAD and D3 (192 atoms): 538 s on 16 vCPUs (AMD EPYC).", "r²SCAN+rVV10 potentials and edges of a bulk crystal in our DFT code, 2 runs (1 to 8 atoms): 4 to 13 s each on 16 vCPUs (AMD EPYC, Intel Xeon).", "HSE06 band edges of a bulk crystal in our DFT code, 2 runs (1 to 8 atoms): 6 to 17 s each on 16 vCPUs (AMD EPYC, Intel Xeon).", "r²SCAN+rVV10 relaxation of a slab in our DFT code, 3 runs (48 to 192 atoms): 49 to 446 s each on 16 vCPUs (AMD EPYC, Intel Xeon).", "r²SCAN+rVV10 single point of a slab in our DFT code, 3 runs (48 to 192 atoms): 19 to 217 s each on 16 vCPUs (AMD EPYC, Intel Xeon)."]}